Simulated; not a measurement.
{"material": "R-3m SrCN₂(01-12) on F-43m AlAs(110)", "family": "junctions of semiconductors and insulators", "design": {"substrate": "AlAs", "film": "SrCN2", "fit": 1}, "method": "One abrupt interface between two stoichiometric slabs in vacuum, at 0 K, with the film strained to the substrate. Indices are on the axes of each space group's standard setting. Each crystal was relaxed beforehand in r²SCAN+rVV10 in VASP. The learned potential PET-MAD ranked its faces and endings, and with D3 chose the arrangement, and but for magnetic metals and some other magnets set the film's thinning and inner displacements and each slab's far face, which DFT holds as they are. r²SCAN+rVV10 in our DFT code (PAW, 480 eV, dipole correction) relaxed up to 6 Å on each side of the interface, and the same atoms of each slab alone, for up to three pairs of endings. The values are those of the pair with the highest work of separation less the cost of its two cuts, which is the potential's less what the bare slabs gain in DFT. Band edges are those of the unstrained bulk crystals in HSE06, plus any spin–orbit shift from r²SCAN in VASP, lined up by the atoms' potentials in each slab's middle, and followed to the interface along any field there.", "check_against_measurements": {"summary": "The valence offsets were compared with published measurements on 103 pairs, whatever face was measured, and the conduction offsets on 40, many of them derived from measured gaps. They were 0.91 and 0.93 eV off (root mean square). Half of the valence offsets were within 0.38 eV, but 19 missed by over 1 eV, and the worst by 3.9 eV. Sorted afterwards, those with a face that is said to be made neutral by a partly filled plane, or with a warning of a field, did no better than predicting no change, and those with a gap of over 6 eV were about 1.2 eV off. The work and the dipole are unchecked. About a fifth of the library was added after this comparison: most of its magnets, ordered alloys and semimetals, every crystal of over 24 atoms, and those with Pr, Nd or a noble gas.", "properties": {"valence offset": {"bar": "missed, with a mean error in a change of 0.92 eV, against a bar of 0.35 and 1.76 for predicting no change", "least_change_taken_as_resolved": "0.95 eV"}, "conduction offset": {"bar": "missed, with a mean error in a change of 0.70 eV, against a bar of 0.35 and 1.42 for predicting no change", "least_change_taken_as_resolved": "0.95 eV"}}}, "known_limit": "Our DFT code often warns that a k-mesh, which is shifted off Γ, lacks the crystal's symmetry. For 107 bulk crystals with that warning, the HSE06 gaps were within 0.1 eV of VASP's. Its effect on the slabs is untested.", "warnings": ["Nothing tests how far the two crystals would react in time, or whether this interface could be grown. Other faces, endings or oxygen contents can give very different values."], "substrate": {"formula": "AlAs", "space_group": "F-43m", "lattice_lengths_A": [5.667, 5.667, 5.667], "face": "(110)", "cells_in_the_ending": 1, "outer_planes_before_relaxing": "AlAs, AlAs at 2.0 Å", "on_the_relaxed_bare_face": "each element's outermost atom lies at a depth of 0.0 Å for As and 0.7 Å for Al", "hse06_gap_eV": 1.98, "r2scan_rvv10_gap_without_spin_orbit_coupling_eV": 1.76, "spin_orbit_coupling_included": true, "bare_ionisation_energy_eV": 5.74, "bare_electron_affinity_eV": 3.76}, "film": {"formula": "SrCN2", "space_group": "R-3m", "lattice_lengths_A": [3.952, 3.952, 15.122], "face": "(01-12)", "cells_in_the_ending": 1, "outer_planes_before_relaxing": "N, SrC at 0.5 Å, N at 1.0 Å", "on_the_relaxed_bare_face": "each element's outermost atom lies at a depth of 0.0 Å for N, 0.2 Å for C and 0.2 Å for Sr", "note": "The lattice lengths are the unstrained crystal's, and the bare levels the strained film's.", "hse06_gap_eV": 4.41, "r2scan_rvv10_gap_without_spin_orbit_coupling_eV": 3.46, "spin_orbit_coupling_included": true, "bare_ionisation_energy_eV": 5.04, "bare_electron_affinity_eV": 0.63}, "fit": "1 cell of SrCN₂(01-12) on 1 of AlAs(110), with [2-1-10] along [1-10], in 22.7 Å² and 42 atoms; the film is strained by +2.4% and +1.4% in the plane and +0.4% along its normal", "values": {"valence_offset_eV": -2.45, "conduction_offset_eV": -0.03, "work_of_separation_J_per_m2": 1.15, "shortest_distance_across_A": 2.04, "interface_dipole_eV": -3.16, "alignment": "between types I and II, as the two conduction edges are nearly level"}, "standard_errors": {}, "definitions": {"valence_offset_eV": "The film's valence edge less the substrate's.", "conduction_offset_eV": "The film's conduction edge less the substrate's.", "work_of_separation_J_per_m2": "The energy to part the interface into two relaxed slabs, with the film still strained.", "shortest_distance_across_A": "The shortest distance between an atom of the substrate and one of the film.", "interface_dipole_eV": "How far joining raises the film's levels against the substrate's, from where a common vacuum level puts them."}, "search": ["the learned potential PET-MAD, with D3's dispersion, relaxed 32 placings, and has a work of separation of 1.20 J/m² for this one", "AlAs ends, before relaxing and in one cell of its face, in AlAs, AlAs at 2.0 Å", "SrCN₂ ends, before relaxing and in one cell of its face, in N, SrC at 0.5 Å, N at 1.0 Å"], "other_endings": [], "bonding": "shortest distance across 2.04 Å (N–Al, the film's atom first); contacts within 1.17 times their covalent radii and 0.7 Å of both atoms' shortest: N–Al 4.4 per nm² at 2.04 Å, Sr–As 4.4 per nm² at 3.04 Å", "structure": {"cell_A": [[4.007, 0.0, 0.0], [0.0, 5.667, 0.0], [0.0, 0.0, 48.0]], "symbols": "Al As Al As Al As Al As Al As Al As Al As Al As Al As N Sr C N N Sr C N N Sr C N N Sr C N N Sr C N N Sr C N", "substrate_atoms": 18, "positions_from_the_learned_potential_A": [[4.0, 5.24, 7.47], [2.0, 4.08, 6.79], [2.0, 2.85, 8.92], [4.01, 1.43, 9.03], [0.0, 5.65, 11.03], [2.0, 4.22, 10.99], [2.0, 2.83, 13.02], [0.0, 1.42, 13.02], [0.0, 0.0, 15.02], [2.0, 4.25, 15.02], [2.0, 2.83, 17.02], [0.0, 1.42, 17.02], [4.01, 0.01, 19.05], [2.0, 4.26, 18.99], [2.0, 2.86, 21.01], [4.0, 1.44, 21.04], [4.0, 5.56, 22.96], [2.0, 4.19, 22.99], [1.99, 0.38, 41.21], [4.0, 4.47, 40.94], [1.99, 1.58, 41.0], [2.0, 2.8, 40.74], [4.0, 4.38, 38.38], [2.0, 2.69, 38.06], [4.0, 5.53, 37.97], [4.0, 1.03, 37.56], [2.0, 2.93, 35.47], [4.0, 1.19, 34.91], [2.0, 4.02, 34.92], [2.0, 5.12, 34.36], [4.01, 1.48, 32.34], [2.0, 5.41, 31.78], [4.01, 2.58, 31.78], [4.0, 3.67, 31.23], [2.0, 5.59, 29.11], [4.01, 3.86, 28.68], [2.0, 1.04, 28.59], [2.0, 2.16, 28.07], [4.01, 4.19, 26.11], [2.0, 2.39, 25.48], [4.01, 5.23, 25.5], [4.01, 0.63, 24.83]], "relaxed_positions_A": [[4.0, 5.24, 7.47], [2.0, 4.08, 6.79], [2.0, 2.85, 8.92], [4.01, 1.43, 9.03], [0.0, 5.65, 11.03], [2.0, 4.22, 10.99], [2.0, 2.83, 13.02], [0.0, 1.42, 13.02], [0.0, 0.0, 15.02], [2.0, 4.25, 15.02], [2.0, 2.83, 17.02], [0.0, 1.42, 17.02], [4.01, 0.01, 19.04], [2.0, 4.26, 19.01], [2.0, 2.86, 21.01], [4.01, 1.44, 21.06], [4.01, 5.56, 22.95], [2.0, 4.19, 23.02], [2.0, 0.33, 41.16], [4.0, 4.42, 40.89], [2.0, 1.53, 40.95], [2.0, 2.75, 40.7], [4.0, 4.33, 38.33], [2.0, 2.64, 38.02], [4.0, 5.48, 37.92], [4.0, 0.98, 37.51], [2.0, 2.88, 35.43], [4.01, 1.14, 34.87], [2.0, 3.98, 34.87], [2.0, 5.07, 34.31], [4.01, 1.43, 32.3], [2.0, 5.36, 31.74], [4.01, 2.53, 31.74], [4.01, 3.63, 31.18], [2.0, 5.57, 29.12], [4.01, 3.85, 28.62], [2.0, 1.02, 28.6], [2.0, 2.15, 28.09], [4.01, 4.16, 26.11], [2.0, 2.34, 25.43], [4.01, 5.22, 25.52], [4.01, 0.61, 24.85]], "largest_force_eV_per_A": 0.062}, "notes_on_the_results": {"warnings": ["In the slab of SrCN₂, the elements' potentials have shifted from the bulk's by amounts that differ by 0.45 eV, and their mean places its edges."]}, "run_times": ["structure search with the learned potential PET-MAD and D3 (42 atoms): 108 s on 16 vCPUs (AMD EPYC).", "r²SCAN+rVV10 potentials and edges of a bulk crystal in our DFT code, 2 runs (2 to 4 atoms): 4 to 8 s each on 16 vCPUs (AMD EPYC).", "HSE06 band edges of a bulk crystal in our DFT code, 2 runs (2 to 4 atoms): 6 s each on 16 vCPUs (AMD EPYC).", "r²SCAN+rVV10 relaxation of a slab in our DFT code, 3 runs (18 to 42 atoms): 11 to 75 s each on 16 vCPUs (AMD EPYC).", "r²SCAN+rVV10 single point of a slab in our DFT code, 3 runs (18 to 42 atoms): 8 to 25 s each on 16 vCPUs (AMD EPYC)."]}